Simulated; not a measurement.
{"series": "Pairs of Si on a site of C with a defect on a site of C in diamond, at the charge -2", "what_changes": "the partner", "about": "These values are gathered from the members' own records, and the series may have further members that aren't given here. A pair of members is compared in the methods that have both. The methods disagree on it if two put it in opposite orders, each by more than any stated margin, and it's otherwise too close to tell if one is within that margin. Signs are counted likewise. A percentage is null where the mean size is within the margin. Agreement between methods doesn't show that they're right.", "quantities": [{"quantity": "the relaxation volume with the Fermi level tied to the valence band's edge, in Å³", "methods_and_checks": ["Plane-wave PAW DFT, from supercells' stresses, with each method on its own lattice. Against measurements, and as a share of their mean size, HSE06 missed the volumes of 12 dopants in Si, Ge, GaAs and diamond by 20% on average, the pressure shifts of 16 levels in Si, Ge, GaAs and InP by 19%, and the traceless dipoles of 6 defects in Si and diamond by 26%, with every clear sign right. Most of those levels' shifts are largely the band's own. No other host was checked, and so no oxide or nitride."], "members": [{"member": "Be on a site of C", "note": "In the search this pair lay above its separated parts at every Fermi level, so it isn't bound, and would last only while they can't move.", "HSE06": 12.5, "DD-r²SCAN": 12.6, "r²SCAN": 12.8}, {"member": "a vacancy of C", "HSE06": 3.1, "DD-r²SCAN": 3.1, "r²SCAN": 3.1}], "agreement": {"margin": 0.7, "all methods": {"on_each_member's_sign": {"agree": 2, "disagree": 0}, "on_each_pair's_order": {"agree": 1, "disagree": 0}}, "DD-r²SCAN against HSE06": {"on_each_member's_sign": {"agree": 2, "disagree": 0}, "on_each_pair's_order": {"agree": 1, "disagree": 0}, "mean_difference": 0.05, "mean_absolute_difference_as_percent_of_the_mean_size": 0.6, "mean_absolute_difference_in_changes_between_members_as_percent_of_their_mean_size": 1.1}, "r²SCAN against HSE06": {"on_each_member's_sign": {"agree": 2, "disagree": 0}, "on_each_pair's_order": {"agree": 1, "disagree": 0}, "mean_difference": 0.15, "mean_absolute_difference_as_percent_of_the_mean_size": 1.9, "mean_absolute_difference_in_changes_between_members_as_percent_of_their_mean_size": 3.2}}}]}